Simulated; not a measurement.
{"material": "Pm-3m NbIr₃(111) on P4₂/mnm TiO₂(101)", "family": "metals on semiconductors and insulators", "design": {"substrate": "TiO2", "film": "NbIr3", "fit": 1}, "method": "One abrupt interface between two stoichiometric slabs in vacuum, at 0 K, with the film strained to the substrate. Indices are on the axes of each space group's standard setting. Each crystal was relaxed beforehand in r²SCAN+rVV10 in VASP. The learned potential PET-MAD ranked its faces and endings, and with D3 chose the arrangement, and but for magnetic metals and some other magnets set the film's thinning and inner displacements and each slab's far face, which DFT holds as they are. r²SCAN+rVV10 in our DFT code (PAW, 480 eV, dipole correction) relaxed up to 6 Å on each side of the interface, and the same atoms of each slab alone, for up to three pairs of endings. The values are those of the pair with the highest work of separation less the cost of its two cuts, which is the potential's less what the bare slabs gain in DFT. Band edges are those of the unstrained bulk crystals in HSE06, plus any spin–orbit shift from r²SCAN in VASP, lined up by the atoms' potentials in each slab's middle, and followed to the interface along any field there.", "check_against_measurements": {"summary": "The barriers were compared with published measurements on 249 pairs, whatever face was measured and with a pair's two barriers related by its measured gap, and were 0.45 eV off for electrons and 0.53 for holes (root mean square), with the largest misses on wide gaps. Their differences between two substrates under one metal beat predicting none, though for electrons only narrowly without the gaps of over 5 eV, but those between two metals on one substrate didn't: they were 0.44 eV off against 0.38, though 70% of those measured at 0.2 eV or more had the right sign. The works were compared with those of 62 pairs, mostly from liquid drops on ceramics or glass and then raised by 28% (the median by which the solid metals' calculated surface energies exceed their liquids' measured surface tensions), and were 0.76 J/m² too high on average, most of all on nitrides, SiC and diamond, and their differences were worse than predicting none (1.04 against 0.54 J/m²). The dipole is unchecked. Where two metals' barriers were calculated to differ by 0.65 eV or more, the measured difference was typically a third of that, so a ranking of metals is the calculation's, and may not hold in real contacts. The 25 electron barriers that were calculated at 0.6 eV or less, with 1.5 eV or more for holes, were 0.5 eV too low on average. About a fifth of the library was added after this comparison: most of its magnets, ordered alloys and semimetals, every crystal of over 24 atoms, and those with Pr, Nd or a noble gas. Eleven electron barriers with those metals, seven of them Cr's, were then 0.77 eV off, or 0.43 without Cr on BN, which was 2.2 eV too low. Three more were stopped unfinished.", "properties": {"electron barrier": {"bar": "missed, with an error in a change of substrate of 0.63 eV, against a bar of 0.40 and 1.31 for predicting no change", "least_change_taken_as_resolved": "0.65 eV"}, "hole barrier": {"bar": "missed, with an error in a change of substrate of 0.80 eV, against a bar of 0.40 and 1.71 for predicting no change", "least_change_taken_as_resolved": "0.8 eV"}}, "failed": {"a barrier's change between two metals on one substrate": "an error of 0.44 eV, against a bar of 0.40 and 0.38 for predicting no change", "work of separation": "an error in a change of 1.04 J/m², against a bar of 0.45 and 0.54 for predicting no change"}}, "known_limit": "Against measurements of liquid metals on crystals with a gap, this method's works of separation did worse than predicting no change. They are those of ideal, clean faces, and can be many times the measured ones, above all on diamond, SiC and nitrides.", "warnings": ["Nothing tests how far the two crystals would react in time, or whether this interface could be grown. Other faces, endings or oxygen contents can give very different values."], "substrate": {"formula": "TiO2", "space_group": "P4_2/mnm", "lattice_lengths_A": [4.587, 4.587, 2.957], "face": "(101)", "cells_in_the_ending": 1, "outer_planes_before_relaxing": "O₂, Ti₂ at 0.8 Å, O₂ at 1.5 Å, O₂ at 2.5 Å", "on_the_relaxed_bare_face": "each element's outermost atom lies at a depth of 0.0 Å for O and 0.8 Å for Ti", "hse06_gap_eV": 3.37, "r2scan_rvv10_gap_without_spin_orbit_coupling_eV": 2.21, "spin_orbit_coupling_included": false, "bare_ionisation_energy_eV": 7.54, "bare_electron_affinity_eV": 4.16}, "film": {"formula": "NbIr3", "space_group": "Pm-3m", "lattice_lengths_A": [3.888, 3.888, 3.888], "face": "(111)", "cells_in_the_ending": 1, "outer_planes_before_relaxing": "NbIr₃, NbIr₃ at 2.2 Å", "on_the_relaxed_bare_face": "each element's outermost atom lies at a depth of 0.0 Å for Nb and 0.0 Å for Ir", "note": "The lattice lengths are the unstrained crystal's, and the bare levels the strained film's.", "bare_work_function_eV": 5.42}, "fit": "2 cells of NbIr₃(111) on 2 of TiO₂(101), with [10-1] along [10-1], in 50.1 Å² and 144 atoms; the film is strained by −0.7% and −3.7% in the plane and +1.1% along its normal", "values": {"electron_barrier_eV": 0.94, "hole_barrier_eV": 2.43, "work_of_separation_J_per_m2": 2.26, "shortest_distance_across_A": 1.95, "interface_dipole_eV": 0.32}, "standard_errors": {}, "definitions": {"electron_barrier_eV": "The substrate's conduction edge less the Fermi level.", "hole_barrier_eV": "The Fermi level less the substrate's valence edge.", "work_of_separation_J_per_m2": "The energy to part the interface into two relaxed slabs, with the film still strained.", "shortest_distance_across_A": "The shortest distance between an atom of the substrate and one of the film.", "interface_dipole_eV": "How far joining raises the film's levels against the substrate's, from where a common vacuum level puts them."}, "search": ["the learned potential PET-MAD, with D3's dispersion, relaxed 32 placings, and has a work of separation of 2.40 J/m² for this one", "TiO₂ ends, before relaxing and in one cell of its face, in O₂, Ti₂ at 0.8 Å, O₂ at 1.5 Å, O₂ at 2.5 Å", "NbIr₃ ends, before relaxing and in one cell of its face, in NbIr₃, NbIr₃ at 2.2 Å"], "other_endings": [], "bonding": "shortest distance across 1.95 Å (Nb–O, the film's atom first); contacts within 1.17 times their covalent radii and 0.7 Å of both atoms' shortest: Nb–O 4.0 per nm² at 1.95 Å, Ir–O 4.0 per nm² at 2.05–2.07 Å, Ir–Ti 8.0 per nm² at 2.68–3.11 Å", "structure": {"cell_A": [[0.0, 5.458, 0.0], [-9.175, 0.0, 0.0], [0.0, 0.0, 46.08]], "symbols": "O O Ti Ti O O O O Ti Ti O O O O Ti Ti O O O O Ti Ti O O O O Ti Ti O O O O Ti Ti O O O O Ti Ti O O O O Ti Ti O O O O Ti Ti O O O O Ti Ti O O O O Ti Ti O O O O Ti Ti O O O O Ti Ti O O O O Ti Ti O O O O Ti Ti O O O O Ti Ti O O Nb Ir Ir Ir Nb Ir Ir Ir Nb Ir Ir Ir Nb Ir Ir Ir Nb Ir Ir Ir Nb Ir Ir Ir Nb Ir Ir Ir Nb Ir Ir Ir Nb Ir Ir Ir Nb Ir Ir Ir Nb Ir Ir Ir Nb Ir Ir Ir", "substrate_atoms": 96, "positions_from_the_learned_potential_A": [[-3.26, 4.52, 7.01], [-3.63, 1.8, 7.01], [-4.36, 0.34, 7.81], [-2.52, 3.07, 7.81], [-1.39, 1.43, 8.45], [-0.9, 4.16, 8.45], [-3.22, 2.94, 9.49], [-3.66, 0.21, 9.49], [-4.69, 4.09, 10.16], [-2.19, 1.36, 10.17], [-1.38, 5.3, 10.95], [-0.91, 2.57, 10.95], [-3.18, 1.35, 11.92], [-3.7, 4.08, 11.92], [-4.59, 2.55, 12.69], [-2.29, 5.28, 12.69], [-1.4, 3.73, 13.45], [-0.9, 1.0, 13.45], [-3.19, 5.24, 14.42], [-3.69, 2.51, 14.42], [-4.59, 0.95, 15.18], [-2.29, 3.68, 15.18], [-1.4, 2.12, 15.93], [-0.9, 4.85, 15.93], [-3.19, 3.63, 16.91], [-3.69, 0.91, 16.91], [-4.59, 4.81, 17.66], [-2.29, 2.08, 17.66], [-1.4, 0.52, 18.42], [-0.9, 3.25, 18.42], [-3.19, 2.03, 19.39], [-3.69, 4.76, 19.39], [-4.59, 3.2, 20.15], [-2.29, 0.48, 20.15], [-1.39, 4.38, 20.93], [-0.88, 1.64, 20.93], [-3.18, 0.45, 21.9], [-3.71, 3.18, 21.9], [-4.63, 1.72, 22.62], [-2.25, 4.45, 22.63], [-1.4, 2.75, 23.34], [-0.86, 0.04, 23.43], [-3.17, 4.28, 24.37], [-3.72, 1.56, 24.36], [-4.62, 5.35, 24.93], [-2.26, 2.61, 24.92], [-1.38, 1.18, 25.75], [-1.03, 3.93, 25.76], [-7.84, 4.52, 7.01], [-8.21, 1.8, 7.01], [-8.95, 0.34, 7.81], [-7.11, 3.07, 7.81], [-5.98, 1.43, 8.45], [-5.49, 4.16, 8.45], [-7.81, 2.94, 9.49], [-8.25, 0.21, 9.49], [-0.11, 4.09, 10.16], [-6.77, 1.36, 10.17], [-5.97, 5.3, 10.95], [-5.5, 2.57, 10.95], [-7.77, 1.35, 11.92], [-8.28, 4.08, 11.92], [0.0, 2.55, 12.69], [-6.88, 5.28, 12.69], [-5.98, 3.73, 13.45], [-5.49, 1.0, 13.45], [-7.78, 5.24, 14.42], [-8.28, 2.51, 14.42], [0.0, 0.95, 15.18], [-6.88, 3.68, 15.18], [-5.98, 2.12, 15.93], [-5.49, 4.85, 15.93], [-7.78, 3.63, 16.91], [-8.28, 0.91, 16.91], [0.0, 4.81, 17.66], [-6.88, 2.08, 17.66], [-5.98, 0.52, 18.42], [-5.49, 3.25, 18.42], [-7.78, 2.03, 19.39], [-8.28, 4.76, 19.39], [0.0, 3.2, 20.15], [-6.88, 0.48, 20.15], [-6.0, 4.37, 20.92], [-5.49, 1.65, 20.92], [-7.77, 0.43, 21.9], [-8.29, 3.16, 21.9], [-9.13, 1.52, 22.62], [-6.91, 4.24, 22.62], [-6.03, 2.77, 23.42], [-5.48, 0.02, 23.35], [-7.8, 4.3, 24.41], [-8.27, 1.58, 24.44], [-9.09, 0.05, 25.27], [-6.97, 2.8, 25.28], [-5.86, 1.21, 25.76], [-5.52, 3.94, 25.76], [-4.31, 3.84, 39.07], [-2.04, 5.23, 39.04], [-4.3, 1.11, 39.04], [-2.04, 2.44, 39.03], [-2.78, 1.11, 36.88], [-5.07, 5.2, 36.84], [-2.77, 3.84, 36.84], [-5.07, 2.48, 36.84], [-5.82, 1.11, 34.57], [-3.53, 2.48, 34.57], [-5.82, 3.84, 34.57], [-3.53, 5.2, 34.57], [-4.28, 3.84, 32.33], [-1.98, 5.2, 32.32], [-4.28, 1.11, 32.32], [-1.98, 2.48, 32.33], [-2.74, 1.12, 30.0], [-5.05, 5.2, 30.07], [-2.74, 3.83, 30.1], [-5.05, 2.48, 30.07], [-5.78, 1.12, 27.69], [-3.44, 2.47, 27.89], [-1.15, 1.12, 27.8], [-3.46, 5.25, 27.89], [-8.9, 1.11, 39.07], [-6.63, 2.5, 39.04], [-8.88, 3.84, 39.04], [-6.62, 5.17, 39.03], [-7.37, 3.84, 36.88], [-0.48, 2.47, 36.84], [-7.36, 1.11, 36.84], [-0.48, 5.21, 36.84], [-1.23, 3.84, 34.57], [-8.11, 5.21, 34.57], [-1.23, 1.11, 34.57], [-8.11, 2.47, 34.57], [-8.87, 1.11, 32.32], [-6.57, 2.47, 32.32], [-8.87, 3.84, 32.32], [-6.57, 5.2, 32.31], [-7.33, 3.82, 29.98], [-0.46, 2.47, 30.06], [-7.33, 1.1, 30.06], [-0.45, 5.21, 30.03], [-1.19, 3.85, 27.69], [-8.04, 5.18, 27.82], [-5.71, 3.85, 27.83], [-8.04, 2.48, 27.81]], "relaxed_positions_A": [[-3.26, 4.52, 7.01], [-3.63, 1.8, 7.01], [-4.36, 0.34, 7.81], [-2.52, 3.07, 7.81], [-1.39, 1.43, 8.45], [-0.9, 4.16, 8.45], [-3.22, 2.94, 9.49], [-3.66, 0.21, 9.49], [-4.69, 4.09, 10.16], [-2.19, 1.36, 10.17], [-1.38, 5.3, 10.95], [-0.91, 2.57, 10.95], [-3.18, 1.35, 11.92], [-3.7, 4.08, 11.92], [-4.59, 2.55, 12.69], [-2.29, 5.28, 12.69], [-1.4, 3.73, 13.45], [-0.9, 1.0, 13.45], [-3.19, 5.24, 14.42], [-3.69, 2.51, 14.42], [-4.59, 0.95, 15.18], [-2.29, 3.68, 15.18], [-1.4, 2.12, 15.93], [-0.9, 4.85, 15.93], [-3.19, 3.63, 16.91], [-3.69, 0.91, 16.91], [-4.59, 4.81, 17.66], [-2.29, 2.08, 17.66], [-1.4, 0.52, 18.42], [-0.9, 3.25, 18.42], [-3.19, 2.03, 19.39], [-3.69, 4.76, 19.39], [-4.59, 3.2, 20.15], [-2.29, 0.48, 20.15], [-1.39, 4.38, 20.9], [-0.89, 1.64, 20.9], [-3.18, 0.43, 21.87], [-3.7, 3.16, 21.87], [-4.64, 1.68, 22.63], [-2.28, 4.4, 22.62], [-1.39, 2.76, 23.35], [-0.88, 0.04, 23.4], [-3.21, 4.28, 24.35], [-3.69, 1.55, 24.33], [-4.62, 5.35, 24.97], [-2.28, 2.6, 24.97], [-1.32, 1.2, 25.75], [-1.06, 3.96, 25.75], [-7.84, 4.52, 7.01], [-8.21, 1.8, 7.01], [-8.95, 0.34, 7.81], [-7.11, 3.07, 7.81], [-5.98, 1.43, 8.45], [-5.49, 4.16, 8.45], [-7.81, 2.94, 9.49], [-8.25, 0.21, 9.49], [-0.11, 4.09, 10.16], [-6.77, 1.36, 10.17], [-5.97, 5.3, 10.95], [-5.5, 2.57, 10.95], [-7.77, 1.35, 11.92], [-8.28, 4.08, 11.92], [0.0, 2.55, 12.69], [-6.88, 5.28, 12.69], [-5.98, 3.73, 13.45], [-5.49, 1.0, 13.45], [-7.78, 5.24, 14.42], [-8.28, 2.51, 14.42], [0.0, 0.95, 15.18], [-6.88, 3.68, 15.18], [-5.98, 2.12, 15.93], [-5.49, 4.85, 15.93], [-7.78, 3.63, 16.91], [-8.28, 0.91, 16.91], [0.0, 4.81, 17.66], [-6.88, 2.08, 17.66], [-5.98, 0.52, 18.42], [-5.49, 3.25, 18.42], [-7.78, 2.03, 19.39], [-8.28, 4.76, 19.39], [0.0, 3.2, 20.15], [-6.88, 0.48, 20.15], [-6.0, 4.37, 20.9], [-5.49, 1.65, 20.89], [-7.78, 0.43, 21.88], [-8.28, 3.16, 21.88], [-9.14, 1.53, 22.62], [-6.9, 4.24, 22.63], [-6.0, 2.77, 23.37], [-5.5, 0.04, 23.35], [-7.81, 4.29, 24.37], [-8.25, 1.57, 24.39], [-9.1, -0.02, 25.19], [-7.01, 2.74, 25.3], [-5.86, 1.24, 25.76], [-5.58, 3.95, 25.74], [-4.28, 3.93, 39.07], [-2.01, 5.32, 39.03], [-4.26, 1.2, 39.04], [-2.0, 2.53, 39.03], [-2.75, 1.2, 36.88], [-5.03, 5.29, 36.84], [-2.74, 3.93, 36.83], [-5.03, 2.57, 36.84], [-5.78, 1.2, 34.57], [-3.49, 2.57, 34.57], [-5.79, 3.93, 34.57], [-3.49, 5.29, 34.57], [-4.24, 3.93, 32.32], [-1.95, 5.29, 32.29], [-4.24, 1.2, 32.31], [-1.95, 2.57, 32.31], [-2.7, 1.21, 29.98], [-5.01, 5.29, 30.04], [-2.7, 3.92, 30.06], [-5.01, 2.56, 30.05], [-5.75, 1.2, 27.7], [-3.42, 2.56, 27.84], [-1.13, 1.2, 27.79], [-3.44, 5.34, 27.85], [-8.87, 1.2, 39.07], [-6.59, 2.59, 39.03], [-8.85, 3.92, 39.04], [-6.59, 5.26, 39.03], [-7.33, 3.93, 36.88], [-0.44, 2.56, 36.84], [-7.33, 1.2, 36.83], [-0.44, 5.29, 36.84], [-1.2, 3.93, 34.57], [-8.08, 5.29, 34.57], [-1.2, 1.2, 34.57], [-8.08, 2.56, 34.57], [-8.83, 1.2, 32.31], [-6.53, 2.57, 32.3], [-8.83, 3.93, 32.31], [-6.53, 5.29, 32.29], [-7.29, 3.92, 29.96], [-0.42, 2.57, 30.05], [-7.29, 1.21, 30.06], [-0.41, 5.29, 30.02], [-1.15, 3.93, 27.7], [-8.03, 5.27, 27.8], [-5.69, 3.95, 27.81], [-8.01, 2.57, 27.78]], "largest_force_eV_per_A": 0.039}, "run_times": ["structure search with the learned potential PET-MAD and D3 (144 atoms): 301 s on 16 vCPUs (AMD EPYC).", "r²SCAN+rVV10 potentials and edges of a bulk crystal in our DFT code (6 atoms): 4 s on 16 vCPUs (AMD EPYC).", "HSE06 band edges of a bulk crystal in our DFT code (6 atoms): 6 s on 16 vCPUs (AMD EPYC).", "r²SCAN+rVV10 relaxation of a slab in our DFT code, 3 runs (48 to 144 atoms): 107 to 641 s each on 16 vCPUs (Intel Xeon).", "r²SCAN+rVV10 single point of a slab in our DFT code, 3 runs (48 to 144 atoms): 61 to 523 s each on 16 vCPUs (Intel Xeon)."]}